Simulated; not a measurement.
{"film": "amorphous In–Ga–Zn oxide (In:Ga:Zn = 10:1:1)", "defect": "one Cl in place of an O", "method": "Plane-wave PAW DFT in our DFT code, at the one k-point (¼, ¼, ¼) and at the film's own fixed lattice. r²SCAN found the structures, with the middle of a smooth cutoff at 330 eV in the searches and then at 540 eV. HSE06, DD-PBE0 and HISS are single points at those structures, at 510 eV. DD-PBE0 has 1/ε∞ = 0.25 of exact exchange, by the film's calculated ε∞, and HISS is a double range-separated hybrid. An even number of electrons was relaxed without spin, and then tested for a lower magnetic state in r²SCAN, but not in the hybrids. \"HSE06, relaxed\" is no single point, but has each structure converged again in HSE06. At each charge DFT relaxed starting structures about the site. Where a first round of those gave a form of the wanted sort, with an even number of electrons, a learned potential proposed more. The lowest form of that sort was taken, which needn't be the lowest in the cell. Where hops were searched, it then settled, step by step, into any lower minimum that it reaches with its charge kept, either over less than 0.2 eV or, if that minimum is no hop away, by a way no higher than its lowest hop. The film wasn't annealed about it. At +1 it's the ion Cl⁻ at the chosen O's site, or within 2.5 Å of it. At −1, r²SCAN searched for a form that traps two further electrons on metals, of which one lies within 4.2 Å of that site or of the ion. Where there is none, or the level (+1/−1) lies over the conduction edge, it's a shallow donor as far as this search shows, and any such trap is at most metastable. Its starts had the ion at or beside its site, so that form and level are for an ion that has had no time to diffuse away. Parting into a neutral vacancy and a distant ion is often lower, and is estimated apart, where both were calculated. That adds the vacancy's formation energy to that of the added ion that is its cell's lowest in r²SCAN, with no interaction or barrier. Charge 0 wasn't searched, since all three traps of one electron that we tested gave it to the band in a larger cell. A hop moves the defect by over 1.5 Å, or changes which anions are bonded to each other. It keeps its charge all the way, and in r²SCAN has a barrier back of at least 0.15 eV. Ways on which the charge leaves for a band weren't aimed at, and don't count. A move of under 2.5 Å counts only if the ion both loses a metal and gains one. Changing places with an O was hardly searched. A hop may only cross the void that it's in, and leaving that can take several times as much, so the lowest doesn't show how mobile it is. Its hops were aimed at places between the film's atoms. Most leave its own site vacant, though an O may move in. Those by way of a second vacancy, which may be far lower, weren't searched. A hop's barrier is r²SCAN's highest saddle over the start, with no zero-point energy or correction for images. Where it has several, those within 0.1 eV of that one were tested too, and some lower ones, as where its prefactor is large. Its rate adds the waiting time over any of them that lengthens the wait by a quarter or more in some method. An untested one may still be the slowest. A rate is along that one way, and counts no time in any minimum but the start. A hop's end may fall further. A single hop may be undone, so these aren't the activation energies of diffusion. Rates are from harmonic transition-state theory with quantum modes and no thermal expansion, times Skodje and Truhlar's tunnelling factor for a parabolic barrier. A prefactor is one saddle's rate divided by exp(−barrier/kT), so it includes the zero-point energy, which the barrier leaves out. Every method's rate has r²SCAN's prefactor, in which any other mode within 15 cm⁻¹ of zero counts as 15. A hop is a site's lowest of its sort in r²SCAN, even where the defect would sooner ionise. A site has no value where none of that sort was converged, and may have none where its search suggests a lower one, so those that have one needn't be typical. Nor has it one in a method in which the hop is shallow, with a filled level at its start or a counted saddle over the conduction edge or within 0.3 eV of it. Of a site's hops that end with the same sort of bonds among anions, only the lowest counts, and none does where a lower way was left unjoined. Two sites that lead to one form and hop count once. Each quantity is over the sites that have it in all the methods shown, if there are at least four, and a method that lacks over a fifth of its sites isn't shown. Any groups are by the metals about the defect's anion at the start.", "film's_making": "The film is modelled by 7 cubic, periodic and stoichiometric cells of 177 atoms, with no surface and no hydrogen of their own. A learned potential cooled each from a melt, at 30 K/ps from 1,900 to 700 K, at no pressure. Most compositions were cooled more slowly, but those like this one then tend to crystallise. 1 more of this film's cells was dropped for beginning to crystallise. r²SCAN relaxed the cells to zero pressure, though a cube keeps a shear stress of about 1 GPa, and aged them: it put a vacancy (neutral, and +2) or a proton at each O, or a hydride beside each metal atom, relaxed, undid that and relaxed again, and kept any form that was over 0.04 eV lower with no O–O or metal–metal bond. A wider search can still find lower ones. A sputtered or ALD film isn't made so, and its structure may differ.", "known_errors": {"hops": "At 14 sites of seven such defects in two compositions, r²SCAN's search was repeated with about twice the starts and paths. Two, of F and Cl in an O's place, found lower starts and hadn't ended. Of the others' 14 lowest barriers, eight stayed within 0.05 eV, and six fell, by 3 to 23%, so a lower hop is often missed. Converged again in cells four times as large, in r²SCAN at the lower cutoff, 13 barriers moved by 0.06 eV (root mean square; 4% of their mean), and one of them by about 20%. Another, which moves 26 atoms, didn't converge there. At the same structures, 94 r²SCAN barriers, none of them O₂'s, differed in VASP by 0.05 eV (root mean square; 4% of their mean), and the oxide ion's by 9%. Against the RPA at the same structures, 131 barriers of F, Cl, N₂ and the oxide ion differed by 8% in r²SCAN, 4% in HSE06, 5% in DD-PBE0 and 14% in HISS (root mean squares, over their mean of 1.3 eV). These defects' prefactors weren't tested, and nor was the harmonic approximation."}, "lab_check": {"hops": "We know of no measured barrier or rate that is surely this defect's, so these values are unchecked."}, "density_g/cm³": 6.57, "sites": "7 in 7 cells, each an O that was chosen at random, apart from its cell's others", "of_which_are_in_a_lower_form_of_their_cell,_to_which_the_defect_led,_and_needn't_be_typical": 1, "sites_at_which_a_hop_was_found,_by_charge": {"+1": 7}, "the barrier of the lowest hop found at charge +1 (Cl moves to another place), in eV": {"sites": 6, "mean": {"r²SCAN": 1.69, "HSE06": 1.62, "DD-PBE0": 1.62, "HISS": 1.58}, "standard_deviation": {"r²SCAN": 0.87, "HSE06": 0.78, "DD-PBE0": 0.78, "HISS": 0.75}, "least": {"r²SCAN": 0.87, "HSE06": 0.83, "DD-PBE0": 0.83, "HISS": 0.78}, "most": {"r²SCAN": 3.21, "HSE06": 3.01, "DD-PBE0": 3.02, "HISS": 2.91}}, "log10 of the rate per second of the lowest hop found at charge +1 (Cl moves to another place), at 100 °C": {"sites": 6, "mean": {"r²SCAN": -9.8, "HSE06": -8.8, "DD-PBE0": -8.9, "HISS": -8.4}, "standard_deviation": {"r²SCAN": 12.2, "HSE06": 11.0, "DD-PBE0": 11.0, "HISS": 10.4}}, "log10 of the rate per second of the lowest hop found at charge +1 (Cl moves to another place), at 250 °C": {"sites": 6, "mean": {"r²SCAN": -3.2, "HSE06": -2.5, "DD-PBE0": -2.5, "HISS": -2.2}, "standard_deviation": {"r²SCAN": 8.8, "HSE06": 7.9, "DD-PBE0": 7.9, "HISS": 7.5}}, "log10 of the rate per second of the lowest hop found at charge +1 (Cl moves to another place), at 400 °C": {"sites": 6, "mean": {"r²SCAN": 0.5, "HSE06": 1.0, "DD-PBE0": 1.0, "HISS": 1.3}, "standard_deviation": {"r²SCAN": 6.9, "HSE06": 6.2, "DD-PBE0": 6.2, "HISS": 5.9}}}